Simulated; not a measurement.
{"formula": "Pb2IrF8", "space_group": "C2/m", "property": "Bader charges", "method": {"name": "r²SCAN, with Bader's analysis of the density", "program": "our DFT code", "known_error": "In our tests on over 100 crystals, our DFT code's and VASP's mean charges of an element differed by 0.01 e in the median, and by about 0.3 e at most, in perchlorates, where our DFT code's match a calculation with all the electrons."}, "notes": ["Sites are numbered by element in the order of the structure's list, and are given only where an element's atoms differ by 0.05 e or more.", "A Bader charge is not an oxidation state: in a salt it's usually smaller, and in an alloy it also counts how the atoms share the space.", "Our own script averages the atoms' charges, and gives any maximum of the density on a bond between two like atoms of a non-metal or metalloid to those atoms.", "The values leave out spin–orbit coupling.", "The remaining notes are on the crystal's structure and ground state.", "The magnetic orders were compared without spin–orbit coupling, which is strong on Ir, and can change which is lowest.", "r²SCAN can choose the wrong magnetic order, or give one to a crystal that really has none."], "caution": "The crystal's structure or ground state is in some doubt; see the notes after the results.", "structure": {"cell": {"a": 10.451, "b": 7.632, "c": 4.764, "beta": 109.14}, "sites": [["Pb", "4i", 0.3436, 0, 0.6529], ["Ir", "2a", 0, 0, 0], ["F", "4i", 0.1176, 0, 0.766], ["F", "4i", 0.4183, 0, 0.1888], ["F", "8j", 0.12, 0.1788, 0.2489]], "relaxed_in": "r²SCAN", "starting_structure": "a guess, made by putting other elements into another crystal's structure, and relaxing or resizing it with learned potentials"}, "values": {"mean_charges_e": {"Pb": 1.66, "Ir": 2.18, "F": -0.69}, "charges_of_unlike_sites_e": {"F1": -0.63, "F2": -0.78, "F3": -0.67}, "mean_basin_volumes_Å3": {"Pb": 21.1, "Ir": 12.3, "F": 15.3}}, "ground_state": {"method": "r²SCAN", "program": "our DFT code", "energy_above_hull_meV_per_atom": 3, "magnetic_order": "ferromagnetic", "kind_of_order_is_decided_in_this_method": false}, "notes_on_the_results": {"notes": ["The remaining notes are on the crystal's structure and ground state.", "Learned potentials relaxed some other structures of this formula and put them higher, and DFT didn't calculate them, so one may still be lower.", "The magnetic order is undecided, since the lowest states are too close to rank with confidence.", "Without a U, the gap in r²SCAN of a compound with moments on an open d shell can be several times too narrow."]}, "run_times": {"this_property": ["Our DFT code, r²SCAN single point with Bader charges (11 atoms, 256 k-points, spin-polarised): 32 s on 16 vCPUs (Intel Xeon)."]}}